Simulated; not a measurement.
{"formula": "K2Ga2As2O7", "space_group": "P-3m1", "property": "orbital make-up of the electronic states", "method": {"name": "r²SCAN, with Löwdin's projections of the states", "program": "our DFT code", "known_error": "In our tests on 61 crystals, our DFT code and VASP agreed within 0.05 eV on a centre and 1 point on a share nine times in ten, but another choice of orbitals often changes a share by 10 to 60% of itself, and typically moves a centre by 0.1 eV, or by 0.3 for an early metal's d and 0.7 for a metal's p."}, "notes": ["Our DFT code projects the states on free atoms' orbitals, made orthogonal by Löwdin's method, and our own script averages over energy, so counts and shares are approximate.", "A shell's centre is the mean energy of the middle 80% of its filled states, over all its element's atoms, and its marks are the means around their 10% and 90% points. Its count includes its share of the bonds, so a formally empty shell has one too.", "What a shell has below the lowest energy that is counted, as in the 2s bands of N, O and F, is left out, so its count can be short.", "Energies are from the valence-band top, and states are counted down to −12 eV, or −17 for K 3p, Ga 4s and As 4s. A shell may have gaps between its marks, so its centre is a mean and needn't be a level. Weight in a distant band can pull a mark far out, and the centre too.", "The shares of the highest filled and the lowest empty state are means over any states that are degenerate with them. Those within 0.3 eV can differ, since a flatter band nearby can outweigh that state.", "The rest of the states lies in shells that aren't named, such as most elements' outer s, or in no orbital, as between the atoms. Most metals' empty p shells aren't projected on, so their neighbours' counts and shares take in part of that weight.", "The remaining notes are on the crystal's structure and ground state.", "The gap in r²SCAN is typically 20 to 30% too narrow, by our tests."], "structure": {"cell": {"a": 5.552, "c": 8.404}, "sites": [["K", "2d", "1/3", "2/3", 0.4068], ["Ga", "2c", 0, 0, 0.2099], ["As", "2d", "1/3", "2/3", 0.814], ["O", "1a", 0, 0, 0], ["O", "6i", 0.1765, 0.8235, 0.7011]], "relaxed_in": "r²SCAN", "starting_structure": "a guess, made by putting other elements into another crystal's structure, and relaxing or resizing it with learned potentials"}, "values": {"filled_shells": {"K 3p": {"electrons_per_atom": 6.0, "centre_eV": -11.79, "lower_mark_eV": -11.9, "upper_mark_eV": -11.6}, "Ga 4s": {"electrons_per_atom": 0.5, "centre_eV": -5.98, "lower_mark_eV": -9.0, "upper_mark_eV": -3.8}, "Ga 4p": {"electrons_per_atom": 0.8, "centre_eV": -3.43, "lower_mark_eV": -5.9, "upper_mark_eV": -1.5}, "As 4s": {"electrons_per_atom": 1.3, "centre_eV": -6.58, "lower_mark_eV": -9.6, "upper_mark_eV": -0.1}, "As 4p": {"electrons_per_atom": 1.7, "centre_eV": -3.23, "lower_mark_eV": -5.2, "upper_mark_eV": -0.1}, "O 2p": {"electrons_per_atom": 5.0, "centre_eV": -2.37, "lower_mark_eV": -5.7, "upper_mark_eV": -0.5}}, "shares_within_0.3_eV_of_the_valence_band_top_percent": {"O 2p": 60, "As 4p": 21, "As 4s": 15, "the rest": 5}, "shares_within_0.3_eV_of_the_conduction_band_bottom_percent": {"As 4p": 43, "O 2p": 18, "Ga 4s": 9, "Ga 4p": 3, "As 4s": 1, "the rest": 26}, "shares_of_the_highest_filled_state_percent": {"O 2p": 60, "As 4p": 19, "As 4s": 18, "Ga 4p": 1, "the rest": 3}, "shares_of_the_lowest_empty_state_percent": {"As 4p": 51, "O 2p": 18, "Ga 4s": 11, "the rest": 20}}, "ground_state": {"method": "r²SCAN", "program": "our DFT code", "energy_above_hull_meV_per_atom": 0, "magnetic_order": "none"}, "notes_on_the_results": {"notes": ["The highest energy at which K 3p holds most of the states is −11.62 eV, and the next band begins 2.00 eV above that."]}, "run_times": {"this_property": ["Our DFT code, r²SCAN single point with density of states (13 atoms, 75 k-points, 1,008-point k-mesh for the density of states): 13 s on 16 vCPUs (Intel Xeon)."]}}